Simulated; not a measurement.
{"property": "how strain changes a point defect's energies", "host": "diamond", "formula": "C", "defect": "B on a site of C paired with N on a site of C", "symbol": "B_C–N_C", "method": "Plane-wave PAW DFT, in a supercell of 256 sites with one k-point away from Γ, Gaussian smearing of 0.01 eV and no symmetry, at 0 K and without vibrations, dispersion or spin–orbit coupling. Each charge starts from its own lowest site, structure and spin, which a search of many sites, rebonded shapes and random moves had found in r²SCAN and HSE06, without strain and with an older build. HSE06 relaxed the atoms to 0.005 eV/Å without strain, and to 0.01 at each strain of the series. DD-r²SCAN and r²SCAN each moved the atoms again, without strain. Each method has its own lattice and elastic constants, and its cutoff's middle is 510 eV in HSE06, 570 eV in DD-r²SCAN and 570 eV in r²SCAN. DD-r²SCAN is a dielectric-dependent global hybrid on r²SCAN, whose 17.3% of exact exchange is the inverse of r²SCAN's optical permittivity. G₀W₀ gives only the slope of the host's gap, on r²SCAN's orbitals and lattice and among 6×6×6 k-points. Each relaxed cell was searched for lower electronic states, with an open shell's net spin held. A strained one starts from the unstrained structure and magnetic order, so another form may come lower under strain. Dipoles come from the stress less the perfect supercell's, averaged over the defect's own symmetry. Charged formation energies have Kumagai and Oba's correction, with r²SCAN's static permittivity and its slope in the strain. Their dipoles take the band edge's own slope, in place of the program's estimated offset.", "known_error": "Against measurements, and as a share of their mean size, HSE06 missed the volumes of 12 dopants in Si, Ge, GaAs and diamond by 20% on average, the pressure shifts of 16 levels in Si, Ge, GaAs and InP by 19%, and the traceless dipoles of 6 defects in Si and diamond by 26%, with every clear sign right. Most of those levels' shifts are largely the band's own. No other host was checked, and so no oxide or nitride.", "definitions": "Strain and stress are positive in tension. The conventional cell's a lies along x and its b in the plane of x and y, and tensors are listed as xx, yy, zz, yz, xz and xy. The elastic dipole is minus the formation energy's slope in the strain, with the atoms' chemical potentials fixed. The relaxation volume is that energy's slope in the pressure, where 1 Å³ is 6.24 meV/GPa. It's the crystal's change of volume at a fixed number of sites. An atom's listed neighbours are only its nearest, and may leave out bonds that are over about a tenth longer. A charged defect's values depend on where its electrons go, and have the Fermi level tied to the valence band's top unless they name the conduction band. Where a strain splits either edge, dipoles and slopes take its mean, while the series takes the highest valence state and the lowest conduction one. Under biaxial strain the crystal is a film on the named plane with a free face, and under uniaxial stress a bar along the named direction with free sides, both by linear elasticity. Slopes are for the printed orientation under each equivalent plane or direction. The series takes at each sign the one that lowers the energy most, as if the defect could turn. Each charge is oriented and turned by itself, so the difference of two charges' printed slopes needn't be a level's.", "notes": [], "host_crystal": {"space_group": "Fd-3m", "a_b_c_Å": {"HSE06": [3.546, 3.546, 3.546], "DD-r²SCAN": [3.546, 3.546, 3.546], "r²SCAN": [3.56, 3.56, 3.56]}, "volume_per_atom_Å3": {"HSE06": 5.57, "DD-r²SCAN": 5.57, "r²SCAN": 5.64}, "bulk_modulus_GPa": {"HSE06": 470, "DD-r²SCAN": 471, "r²SCAN": 451}, "elastic_constants_in_HSE06_GPa": {"C11": 1138, "C12": 137, "C44": 609}, "band_gap_eV": {"HSE06": 5.33, "DD-r²SCAN": 5.62, "r²SCAN": 4.36}, "gap_under_pressure_meV_per_GPa": {"HSE06": 5.3, "DD-r²SCAN": 5.5, "r²SCAN": 5.2, "G₀W₀": 6.2}, "dipole_to_add_per_unit_charge_for_the_conduction_band_in_HSE06_eV": [2.5, 2.5, 2.5, 0.0, 0.0, 0.0]}, "states": [{"charge": 0, "net_spin_μB": 0, "structure_in_HSE06": {"point_group_within_0.04_Å": "3m", "in_words": "One N has 3 C at 1.52 Å and 1 B at 1.59 Å, and lies on a site of C, which in the perfect crystal has 4 neighbours at a mean 1.53 Å. One B has 3 C at 1.57 Å and 1 N at 1.59 Å, and lies on a site of C, which in the perfect crystal has 4 neighbours at a mean 1.53 Å.", "nearest_atoms_Å": ["N -0.46 0.46 -0.46", "B 0.46 -0.46 0.46", "C 0.45 1.32 -1.32", "C -1.32 -0.45 -1.32", "C -1.32 1.32 0.45", "C 1.36 -1.36 -0.46", "C -0.46 -1.36 1.36", "C 1.36 0.46 1.36"]}, "Bader_charges_and_volumes_in_HSE06": "N -1.17 e and 7.4 Å³; B +2.01 e and 1.8 Å³", "elastic_dipole_eV": {"HSE06": [3.1, 3.1, 3.1, 0.2, -0.2, 0.2], "DD-r²SCAN": [3.2, 3.2, 3.2, 0.2, -0.2, 0.2], "r²SCAN": [3.2, 3.2, 3.2, 0.2, -0.2, 0.2]}, "relaxation_volume_Å3": {"HSE06": 1.0, "DD-r²SCAN": 1.1, "r²SCAN": 1.1}, "slopes_of_the_formation_energy": {"meV_per_%_of_biaxial_strain": {"(0 0 1), (0 1 0), (1 0 0)": {"HSE06": -54, "DD-r²SCAN": -57, "r²SCAN": -57}}, "meV_per_%_of_strain_under_uniaxial_stress": {"[1 1 0], [1 0 -1], [0 1 1]": {"HSE06": -29, "DD-r²SCAN": -30, "r²SCAN": -30}, "[1 -1 0], [1 0 1], [0 1 -1]": {"HSE06": -25, "DD-r²SCAN": -26, "r²SCAN": -26}}}}, {"charge": -1, "net_spin_μB": 1, "structure_in_HSE06": {"point_group_within_0.04_Å": "m", "in_words": "One N has 2 C at 1.44 Å and 1 B at 1.51 Å, and lies 0.22 Å from a site of C, which in the perfect crystal has 4 neighbours at a mean 1.53 Å. One B has 1 N at 1.51 Å and 3 C at 1.57 to 1.58 Å, and lies on a site of C, which in the perfect crystal has 4 neighbours at a mean 1.53 Å. The largest moments, in μB, are 0.42 on C and 0.21 on N.", "nearest_atoms_Å": ["B -0.40 0.40 0.51", "N 0.40 -0.40 -0.51", "C -0.39 -1.34 -1.26", "C 1.34 0.39 -1.26", "C -1.32 1.32 -0.37", "C -1.28 -0.53 1.44", "C 0.53 1.28 1.44", "C 1.52 -1.52 0.69"]}, "Bader_charges_and_volumes_in_HSE06": "N -1.29 e and 7.7 Å³; B +2.04 e and 1.8 Å³", "elastic_dipole_eV": {"HSE06": [8.0, 8.0, 11.3, -7.9, 7.9, -6.5], "DD-r²SCAN": [8.2, 8.2, 11.5, -8.1, 8.1, -6.7], "r²SCAN": [7.8, 7.8, 11.0, -7.9, 7.9, -6.5]}, "relaxation_volume_Å3": {"HSE06": 3.1, "DD-r²SCAN": 3.2, "r²SCAN": 3.1}, "relaxation_volume_with_the_Fermi_level_at_the_conduction_band_Å3": {"HSE06": 2.3, "DD-r²SCAN": 2.3, "r²SCAN": 2.3}, "slopes_of_the_formation_energy": {"meV_per_%_of_biaxial_strain": {"(0 0 1)": {"HSE06": -134, "DD-r²SCAN": -138, "r²SCAN": -132}, "(0 1 0), (1 0 0)": {"HSE06": -174, "DD-r²SCAN": -179, "r²SCAN": -171}}, "meV_per_%_of_strain_under_uniaxial_stress": {"[1 1 0]": {"HSE06": -1, "DD-r²SCAN": -1, "r²SCAN": 1}, "[1 -1 0]": {"HSE06": -132, "DD-r²SCAN": -136, "r²SCAN": -131}, "[1 0 -1], [0 1 1]": {"HSE06": -6, "DD-r²SCAN": -6, "r²SCAN": -5}, "[1 0 1], [0 1 -1]": {"HSE06": -166, "DD-r²SCAN": -170, "r²SCAN": -164}}}}], "levels": [{"transition": "(0/-1)", "above_the_valence_band_eV": {"HSE06": 4.87, "DD-r²SCAN": 4.85, "r²SCAN": 4.1}, "growth_of_its_distance_from_the_valence_band_meV_per_GPa": {"HSE06": 13, "DD-r²SCAN": 13, "r²SCAN": 13}, "growth_of_its_distance_from_the_conduction_band_meV_per_GPa": {"HSE06": -8, "DD-r²SCAN": -7, "r²SCAN": -7}}], "agreement_of_the_methods": "Each of the defect's volumes and slopes has 3 methods. Of the 12 that aren't close to zero, they agree on every sign, and their range is a median 4% of the largest size. They agree on the order of the charges' volumes.", "series_in_HSE06": {"hydrostatic_pressure": {"volume_change_%": [-1.5, 0.0, 1.5], "pressure_GPa": [7.27, 0.0, -6.85], "band_gap_eV": [5.366, 5.328, 5.291], "charge_0": {"change_in_formation_energy_meV": [46, 0, -46], "mean_distance_from_N_to_its_3_nearest_C_Å": [1.513, 1.521, 1.529], "mean_distance_from_B_to_its_3_nearest_C_Å": [1.563, 1.571, 1.579]}, "charge_-1": {"change_in_formation_energy_meV": [136, 0, -136], "mean_distance_from_N_to_its_2_nearest_C_Å": [1.436, 1.442, 1.448], "mean_distance_from_B_to_its_1_nearest_N_Å": [1.508, 1.515, 1.523]}, "(0/-1)_above_the_valence_band_eV": [4.964, 4.874, 4.783]}, "biaxial_strain_on_(0 0 1)_unless_another_is_named": {"strain_%": [-2.0, -1.0, 0.0, 1.0, 2.0], "stress_GPa": [-26.73, -12.88, 0.0, 11.97, 23.08], "volume_change_per_unit_strain": 1.76, "band_gap_eV": [5.069, 5.2, 5.328, 4.952, 4.591], "rise_of_the_valence_top_beyond_its_mean_slope_meV": [146, 69, 0, 130, 254], "what_spin–orbit_coupling_would_add_to_that_rise_meV": [0, 0, 0, -5, -5], "charge_0": {"change_in_formation_energy_meV": [102, 52, 0, -56, -114], "mean_distance_from_N_to_its_3_nearest_C_Å": [1.503, 1.512, 1.521, 1.531, 1.54], "mean_distance_from_B_to_its_3_nearest_C_Å": [1.553, 1.562, 1.571, 1.58, 1.589]}, "charge_-1": {"plane": ["(0 0 1)", "(0 0 1)", null, "(0 1 0)", "(0 1 0)"], "change_in_formation_energy_meV": [104, 60, 0, -308, -619], "mean_distance_from_N_to_its_2_nearest_C_Å": [1.424, 1.433, 1.442, 1.447, 1.453], "mean_distance_from_B_to_its_1_nearest_N_Å": [1.508, 1.512, 1.515, 1.527, 1.538]}, "(0/-1)_above_the_valence_band_eV": [4.876, 4.881, 4.874, 4.622, 4.369]}, "uniaxial_stress_along_[1 1 0]_unless_another_is_named": {"strain_%": [-1.0, 0.0, 1.0], "stress_GPa": [-12.67, 0.0, 11.93], "volume_change_per_unit_strain": 0.87, "band_gap_eV": [5.247, 5.328, 5.13], "rise_of_the_valence_top_beyond_its_mean_slope_meV": [52, 0, 63], "what_spin–orbit_coupling_would_add_to_that_rise_meV": [-4, 0, -4], "charge_0": {"direction": ["[1 -1 0]", null, "[1 1 0]"], "change_in_formation_energy_meV": [24, 0, -29], "mean_distance_from_N_to_its_3_nearest_C_Å": [1.518, 1.521, 1.528], "mean_distance_from_B_to_its_3_nearest_C_Å": [1.568, 1.571, 1.577]}, "charge_-1": {"direction": ["[1 1 0]", null, "[1 0 1]"], "change_in_formation_energy_meV": [-52, 0, -233], "mean_distance_from_N_to_its_2_nearest_C_Å": [1.434, 1.442, 1.444], "mean_distance_from_B_to_its_1_nearest_N_Å": [1.515, 1.515, 1.517]}, "(0/-1)_above_the_valence_band_eV": [4.798, 4.874, 4.67]}}, "run_times": ["HSE06 relaxation and search for lower states of the perfect supercell, in the DFT code (256 atoms): 982 s on 8 vCPUs (AMD EPYC).", "HSE06 relaxation and search for lower states, in the DFT code, 2 runs (256 atoms): 23 to 31 s each on one H200.", "HSE06 relaxations and searches for lower states under strain of the perfect supercell, in the DFT code, 5 runs (256 atoms): 34 to 77 s each on one H200.", "HSE06 relaxations and searches for lower states under strain, in the DFT code, 2 runs (256 atoms): 128 to 132 s each on one H200.", "HSE06 relaxations and searches for lower states under strain of the perfect supercell, in the DFT code (256 atoms): 67 s on one H100.", "DD-r²SCAN relaxation and search for lower states of the perfect supercell, in the DFT code (256 atoms): 31 s on one H200.", "DD-r²SCAN relaxation and search for lower states, in the DFT code, 2 runs (256 atoms): 29 to 31 s each on one H200.", "r²SCAN relaxation and search for lower states of the perfect supercell, in the DFT code (256 atoms): 198 s on 8 vCPUs (AMD EPYC).", "r²SCAN relaxation and search for lower states, in the DFT code, 2 runs (256 atoms): 95 to 549 s each on 8 vCPUs (AMD EPYC, Intel Xeon)."]}